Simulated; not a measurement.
{"material": "Pnma NiSi(011) on Pnma Sb₂Se₃(101)", "family": "metals on semiconductors and insulators", "design": {"substrate": "Sb2Se3", "film": "NiSi", "fit": 1}, "method": "One abrupt interface between two stoichiometric slabs in vacuum, at 0 K, with the film strained to the substrate. Indices are on the axes of each space group's standard setting. Each crystal was relaxed beforehand in r²SCAN+rVV10 in VASP. The learned potential PET-MAD ranked its faces and endings, and with D3 chose the arrangement, and but for magnetic metals and some other magnets set the film's thinning and inner displacements and each slab's far face, which DFT holds as they are. r²SCAN+rVV10 in our DFT code (PAW, 480 eV, dipole correction) relaxed up to 6 Å on each side of the interface, and the same atoms of each slab alone, for up to three pairs of endings. The values are those of the pair with the highest work of separation less the cost of its two cuts, which is the potential's less what the bare slabs gain in DFT. Band edges are those of the unstrained bulk crystals in HSE06, plus any spin–orbit shift from r²SCAN in VASP, lined up by the atoms' potentials in each slab's middle, and followed to the interface along any field there.", "check_against_measurements": {"summary": "The barriers were compared with published measurements on 249 pairs, whatever face was measured and with a pair's two barriers related by its measured gap, and were 0.45 eV off for electrons and 0.53 for holes (root mean square), with the largest misses on wide gaps. Their differences between two substrates under one metal beat predicting none, though for electrons only narrowly without the gaps of over 5 eV, but those between two metals on one substrate didn't: they were 0.44 eV off against 0.38, though 70% of those measured at 0.2 eV or more had the right sign. The works were compared with those of 62 pairs, mostly from liquid drops on ceramics or glass and then raised by 28% (the median by which the solid metals' calculated surface energies exceed their liquids' measured surface tensions), and were 0.76 J/m² too high on average, most of all on nitrides, SiC and diamond, and their differences were worse than predicting none (1.04 against 0.54 J/m²). The dipole is unchecked. Where two metals' barriers were calculated to differ by 0.65 eV or more, the measured difference was typically a third of that, so a ranking of metals is the calculation's, and may not hold in real contacts. The 25 electron barriers that were calculated at 0.6 eV or less, with 1.5 eV or more for holes, were 0.5 eV too low on average. About a fifth of the library was added after this comparison: most of its magnets, ordered alloys and semimetals, every crystal of over 24 atoms, and those with Pr, Nd or a noble gas. Eleven electron barriers with those metals, seven of them Cr's, were then 0.77 eV off, or 0.43 without Cr on BN, which was 2.2 eV too low. Three more were stopped unfinished.", "properties": {"electron barrier": {"bar": "missed, with an error in a change of substrate of 0.63 eV, against a bar of 0.40 and 1.31 for predicting no change", "least_change_taken_as_resolved": "0.65 eV"}, "hole barrier": {"bar": "missed, with an error in a change of substrate of 0.80 eV, against a bar of 0.40 and 1.71 for predicting no change", "least_change_taken_as_resolved": "0.8 eV"}}, "failed": {"a barrier's change between two metals on one substrate": "an error of 0.44 eV, against a bar of 0.40 and 0.38 for predicting no change", "work of separation": "an error in a change of 1.04 J/m², against a bar of 0.45 and 0.54 for predicting no change"}}, "known_limit": "Against measurements of liquid metals on crystals with a gap, this method's works of separation did worse than predicting no change. They are those of ideal, clean faces, and can be many times the measured ones, above all on diamond, SiC and nitrides.", "warnings": ["Nothing tests how far the two crystals would react in time, or whether this interface could be grown. Other faces, endings or oxygen contents can give very different values."], "caution": "Some of these results are doubtful; see the notes after them.", "substrate": {"formula": "Sb2Se3", "space_group": "Pnma", "lattice_lengths_A": [11.993, 3.991, 11.636], "face": "(101)", "cells_in_the_ending": 1, "outer_planes_before_relaxing": "Se, Se at 1.4 Å, Sb at 1.8 Å, SbSe at 2.2 Å", "on_the_relaxed_bare_face": "each element's outermost atom lies at a depth of 0.0 Å for Se and 1.7 Å for Sb", "hse06_gap_eV": 1.34, "r2scan_rvv10_gap_without_spin_orbit_coupling_eV": 1.12, "spin_orbit_coupling_included": true, "bare_ionisation_energy_eV": 5.89, "bare_electron_affinity_eV": 4.55}, "film": {"formula": "NiSi", "space_group": "Pnma", "lattice_lengths_A": [5.109, 3.329, 5.567], "face": "(011)", "cells_in_the_ending": 1, "outer_planes_before_relaxing": "Si₂, Ni₂ at 0.8 Å, Ni₂ at 1.1 Å, Si₂ at 1.9 Å", "on_the_relaxed_bare_face": "each element's outermost atom lies at a depth of 0.0 Å for Si and 0.8 Å for Ni", "note": "The lattice lengths are the unstrained crystal's, and the bare levels the strained film's.", "bare_work_function_eV": 4.77}, "fit": "4 cells of NiSi(011) on 2 of Sb₂Se₃(101), with [1-11] along [010], in 133.4 Å² and 280 atoms; the film is strained by +4.2% and −3.4% in the plane and +0.1% along its normal", "values": {"electron_barrier_eV": 0.54, "hole_barrier_eV": 0.8, "work_of_separation_J_per_m2": 1.1, "shortest_distance_across_A": 2.27, "interface_dipole_eV": -0.32}, "standard_errors": {}, "definitions": {"electron_barrier_eV": "The substrate's conduction edge less the Fermi level.", "hole_barrier_eV": "The Fermi level less the substrate's valence edge.", "work_of_separation_J_per_m2": "The energy to part the interface into two relaxed slabs, with the film still strained.", "shortest_distance_across_A": "The shortest distance between an atom of the substrate and one of the film.", "interface_dipole_eV": "How far joining raises the film's levels against the substrate's, from where a common vacuum level puts them."}, "search": ["the learned potential PET-MAD, with D3's dispersion, relaxed 32 placings, and has a work of separation of 1.14 J/m² for this one", "Sb₂Se₃ ends, before relaxing and in one cell of its face, in Se, Se at 1.4 Å, Sb at 1.8 Å, SbSe at 2.2 Å", "NiSi ends, before relaxing and in one cell of its face, in Si₂, Ni₂ at 0.8 Å, Ni₂ at 1.1 Å, Si₂ at 1.9 Å"], "other_endings": [], "bonding": "shortest distance across 2.27 Å (Si–Se, the film's atom first); contacts within 1.17 times their covalent radii and 0.7 Å of both atoms' shortest: Si–Se 3.7 per nm² at 2.27–2.33 Å, Ni–Se 1.5 per nm² at 2.52–2.63 Å, Si–Sb 2.2 per nm² at 2.54–2.70 Å, Ni–Sb 1.5 per nm² at 2.62–2.69 Å", "structure": {"cell_A": [[-7.983, 0.0, 0.0], [-3.991, -16.71, 0.0], [0.0, 0.0, 53.76]], "symbols": "Se Se Sb Se Sb Sb Se Sb Se Se Se Se Sb Se Sb Sb Se Sb Se Se Se Se Sb Se Sb Sb Se Sb Se Se Se Se Sb Se Sb Sb Se Sb Se Se Se Se Sb Se Sb Sb Se Sb Se Se Se Se Sb Se Sb Sb Se Sb Se Se Se Se Sb Se Sb Sb Se Sb Se Se Se Se Sb Se Sb Sb Se Sb Se Se Se Se Sb Se Sb Sb Se Sb Se Se Se Se Sb Se Sb Sb Se Sb Se Se Se Se Sb Se Sb Sb Se Sb Se Se Se Se Sb Se Sb Sb Se Sb Se Se Si Si Ni Ni Ni Ni Si Si Si Si Ni Ni Ni Ni Si Si Si Si Ni Ni Ni Ni Si Si Si Si Ni Ni Ni Ni Si Si Si Si Ni Ni Ni Ni Si Si Si Si Ni Ni Ni Ni Si Si Si Si Ni Ni Ni Ni Si Si Si Si Ni Ni Ni Ni Si Si Si Si Ni Ni Ni Ni Si Si Si Si Ni Ni Ni Ni Si Si Si Si Ni Ni Ni Ni Si Si Si Si Ni Ni Ni Ni Si Si Si Si Ni Ni Ni Ni Si Si Si Si Ni Ni Ni Ni Si Si Si Si Ni Ni Ni Ni Si Si Si Si Ni Ni Ni Ni Si Si Si Si Ni Ni Ni Ni Si Si Si Si Ni Ni Ni Ni Si Si Si Si Ni Ni Ni Ni Si Si Si Si Ni Ni Ni Ni Si Si", "substrate_atoms": 120, "positions_from_the_learned_potential_A": [[-4.99, -1.8, 7.1], [-6.98, -4.92, 8.36], [-6.98, -2.3, 8.76], [-6.99, -8.43, 8.8], [-5.0, -10.12, 9.26], [-4.99, -5.67, 10.19], [-6.99, -12.59, 10.23], [-5.0, -14.71, 10.84], [-4.99, -3.3, 11.2], [-6.99, -16.53, 11.56], [-5.0, -9.75, 11.86], [-6.98, -6.31, 12.37], [-7.0, -11.61, 12.6], [-4.99, -13.74, 13.24], [-6.99, -3.87, 13.25], [-6.99, -16.08, 14.22], [-4.99, -1.16, 14.38], [-4.99, -7.21, 14.72], [-4.99, -4.57, 15.09], [-4.99, -10.4, 15.29], [-6.99, -7.32, 16.51], [-6.99, -13.15, 16.7], [-6.99, -10.51, 17.08], [-6.99, -16.56, 17.42], [-4.99, -1.64, 17.58], [-4.99, -13.86, 18.55], [-6.99, -3.98, 18.56], [-4.99, -6.11, 19.18], [-4.99, -11.42, 19.45], [-6.99, -7.93, 19.93], [-4.99, -1.18, 20.21], [-6.99, -14.41, 20.7], [-6.99, -3.0, 20.97], [-4.99, -5.13, 21.59], [-6.99, -11.97, 21.6], [-6.99, -7.48, 22.57], [-4.99, -9.26, 22.73], [-4.99, -15.31, 23.07], [-4.99, -12.67, 23.44], [-4.99, -1.79, 23.64], [-6.99, -15.42, 24.86], [-6.99, -4.55, 25.05], [-6.99, -1.9, 25.43], [-6.99, -7.95, 25.77], [-4.99, -9.74, 25.93], [-4.99, -5.25, 26.9], [-7.02, -12.1, 26.87], [-5.02, -14.55, 27.6], [-4.94, -2.73, 27.82], [-7.02, -16.25, 28.34], [-4.99, -9.35, 28.61], [-7.01, -5.53, 29.27], [-6.91, -11.42, 29.34], [-5.02, -13.31, 29.95], [-6.89, -2.88, 29.64], [-7.2, -15.22, 31.21], [-5.07, -0.41, 31.47], [-5.25, -6.42, 31.26], [-4.94, -3.71, 31.79], [-7.05, -8.82, 31.58], [-1.0, -1.8, 7.1], [-2.99, -4.92, 8.36], [-2.99, -2.3, 8.76], [-3.0, -8.43, 8.8], [-8.99, -10.12, 9.26], [-8.98, -5.67, 10.19], [-10.98, -12.59, 10.23], [-8.99, -14.71, 10.84], [-1.0, -3.3, 11.2], [-10.98, -16.53, 11.56], [-8.99, -9.75, 11.86], [-2.99, -6.31, 12.37], [-3.0, -11.61, 12.6], [-8.98, -13.74, 13.24], [-2.99, -3.87, 13.25], [-10.98, -16.08, 14.22], [-1.0, -1.16, 14.38], [-8.98, -7.21, 14.72], [-8.98, -4.57, 15.09], [-8.98, -10.4, 15.29], [-2.99, -7.32, 16.51], [-10.98, -13.15, 16.7], [-2.99, -10.51, 17.08], [-10.98, -16.56, 17.42], [-1.0, -1.64, 17.58], [-8.98, -13.86, 18.55], [-2.99, -3.98, 18.56], [-8.98, -6.11, 19.18], [-8.98, -11.42, 19.45], [-2.99, -7.93, 19.93], [-1.0, -1.18, 20.21], [-10.98, -14.41, 20.7], [-2.99, -3.0, 20.97], [-8.98, -5.13, 21.59], [-2.99, -11.97, 21.6], [-2.99, -7.48, 22.57], [-8.98, -9.26, 22.73], [-8.98, -15.31, 23.07], [-8.98, -12.67, 23.44], [-1.0, -1.79, 23.64], [-10.98, -15.42, 24.86], [-2.99, -4.55, 25.05], [-2.99, -1.9, 25.43], [-2.99, -7.95, 25.77], [-8.98, -9.74, 25.93], [-8.98, -5.25, 26.9], [-2.98, -12.13, 26.88], [-9.08, -14.54, 27.66], [-0.93, -2.74, 27.75], [-11.05, -16.15, 28.49], [-8.99, -9.41, 28.62], [-2.99, -5.65, 28.96], [-3.11, -11.14, 29.25], [-8.92, -13.41, 30.07], [-2.7, -3.17, 30.26], [-11.24, -14.49, 32.56], [-1.1, -0.97, 31.44], [-9.22, -7.5, 30.58], [-1.27, -4.7, 32.0], [-3.18, -8.97, 31.68], [-6.76, -4.45, 46.65], [-4.7, -1.66, 46.66], [-7.71, -6.41, 45.88], [-3.75, -6.42, 45.97], [-4.81, -3.82, 45.7], [-8.71, -3.93, 45.64], [-5.66, -5.88, 44.98], [-2.82, -4.41, 45.01], [-7.93, -5.32, 43.94], [-5.83, -2.65, 43.96], [-3.82, -3.19, 43.22], [-4.91, -7.3, 43.22], [-5.95, -4.84, 42.87], [-4.91, -0.69, 42.89], [-6.86, -6.87, 42.08], [-3.96, -5.39, 42.1], [-4.22, -2.23, 41.17], [-7.13, -3.71, 41.16], [-5.13, -4.27, 40.39], [-1.21, -4.22, 40.39], [-7.26, -5.93, 40.03], [-6.19, -1.8, 40.03], [-3.17, -3.79, 39.24], [-5.26, -6.48, 39.25], [-5.5, -3.32, 38.32], [-8.43, -4.79, 38.3], [-6.43, -5.33, 37.48], [-2.51, -5.3, 37.5], [-3.54, -2.8, 37.21], [-7.46, -2.87, 37.2], [-4.47, -4.81, 36.39], [-6.58, -7.57, 36.57], [-6.77, -4.3, 35.38], [-4.63, -1.67, 35.4], [-2.61, -2.22, 34.74], [-3.71, -6.29, 34.76], [-4.79, -3.83, 34.28], [-8.68, -3.79, 34.33], [-5.72, -5.93, 33.73], [-2.75, -4.43, 33.77], [-3.77, -8.63, 46.65], [-1.71, -5.83, 46.66], [-4.72, -10.59, 45.88], [-8.73, -10.6, 45.97], [-9.8, -8.0, 45.7], [-5.71, -8.11, 45.64], [-2.67, -10.06, 44.98], [-7.8, -8.59, 45.01], [-4.93, -9.49, 43.94], [-2.84, -6.83, 43.96], [-8.81, -7.37, 43.22], [-9.9, -11.48, 43.22], [-2.96, -9.02, 42.87], [-1.92, -4.87, 42.89], [-3.86, -11.05, 42.08], [-8.95, -9.57, 42.1], [-9.21, -6.41, 41.17], [-4.14, -7.89, 41.16], [-2.13, -8.44, 40.39], [-6.2, -8.4, 40.39], [-4.27, -10.11, 40.03], [-3.2, -5.97, 40.03], [-8.16, -7.96, 39.24], [-10.24, -10.66, 39.25], [-2.56, -7.49, 38.33], [-5.43, -8.99, 38.32], [-3.43, -9.54, 37.55], [-7.47, -9.53, 37.54], [-8.59, -6.99, 37.22], [-4.5, -7.05, 37.17], [-9.43, -9.07, 36.52], [-3.54, -11.71, 36.44], [-3.68, -8.53, 35.46], [-1.63, -5.81, 35.44], [-7.6, -6.42, 34.82], [-8.69, -10.45, 34.74], [-9.66, -7.98, 34.59], [-5.65, -8.02, 34.63], [-2.63, -9.95, 33.7], [-7.68, -8.54, 33.76], [-8.76, -12.8, 46.65], [-6.7, -10.01, 46.66], [-9.71, -14.77, 45.88], [-5.74, -14.78, 45.97], [-6.81, -12.17, 45.7], [-10.7, -12.29, 45.64], [-7.66, -14.24, 44.98], [-4.81, -12.77, 45.01], [-9.92, -13.67, 43.94], [-7.83, -11.01, 43.96], [-5.82, -11.55, 43.22], [-6.9, -15.66, 43.22], [-7.95, -13.2, 42.87], [-6.91, -9.05, 42.89], [-8.85, -15.23, 42.08], [-5.95, -13.74, 42.1], [-6.22, -10.59, 41.17], [-9.13, -12.06, 41.16], [-7.12, -12.62, 40.39], [-3.2, -12.58, 40.39], [-9.26, -14.28, 40.03], [-8.19, -10.15, 40.03], [-5.17, -12.14, 39.24], [-7.25, -14.84, 39.25], [-7.51, -11.7, 38.33], [-10.42, -13.15, 38.31], [-8.42, -13.71, 37.53], [-4.49, -13.67, 37.55], [-5.55, -11.2, 37.19], [-9.46, -11.25, 37.21], [-6.45, -13.25, 36.45], [-8.57, -15.89, 36.48], [-8.72, -12.68, 35.42], [-6.61, -10.02, 35.42], [-4.59, -10.57, 34.71], [-5.66, -14.64, 34.75], [-6.71, -12.18, 34.49], [-10.66, -12.19, 34.4], [-7.62, -14.17, 33.66], [-4.76, -12.66, 33.64], [-1.77, -0.27, 46.65], [-3.7, -14.19, 46.66], [-2.72, -2.24, 45.88], [-6.74, -2.24, 45.97], [-11.8, -16.35, 45.7], [-7.71, -16.47, 45.64], [-0.67, -1.7, 44.98], [-5.81, -0.23, 45.01], [-2.94, -1.14, 43.94], [-4.83, -15.18, 43.96], [-10.81, -15.73, 43.22], [-7.9, -3.13, 43.22], [-0.97, -0.66, 42.87], [-3.92, -13.22, 42.89], [-1.87, -2.7, 42.08], [-6.95, -1.21, 42.1], [-11.21, -14.76, 41.17], [-6.13, -16.24, 41.16], [-0.14, -0.09, 40.39], [-4.2, -0.05, 40.39], [-2.27, -1.75, 40.03], [-5.19, -14.33, 40.03], [-10.16, -16.32, 39.24], [-8.25, -2.31, 39.25], [-4.54, -15.86, 38.33], [-3.43, -0.62, 38.31], [-1.43, -1.18, 37.51], [-5.48, -1.14, 37.51], [-10.56, -15.34, 37.19], [-6.49, -15.44, 37.18], [-7.44, -0.68, 36.45], [-1.53, -3.36, 36.42], [-1.7, -0.17, 35.4], [-3.61, -14.12, 35.48], [-9.61, -14.73, 34.65], [-6.74, -2.06, 34.68], [-11.67, -16.3, 34.47], [-7.65, -16.33, 34.54], [-0.71, -1.58, 33.59], [-5.67, -0.22, 33.67]], "relaxed_positions_A": [[-4.99, -1.8, 7.1], [-6.98, -4.92, 8.36], [-6.98, -2.3, 8.76], [-6.99, -8.43, 8.8], [-5.0, -10.12, 9.26], [-4.99, -5.67, 10.19], [-6.99, -12.59, 10.23], [-5.0, -14.71, 10.84], [-4.99, -3.3, 11.2], [-6.99, -16.53, 11.56], [-5.0, -9.75, 11.86], [-6.98, -6.31, 12.37], [-7.0, -11.61, 12.6], [-4.99, -13.74, 13.24], [-6.99, -3.87, 13.25], [-6.99, -16.08, 14.22], [-4.99, -1.16, 14.38], [-4.99, -7.21, 14.72], [-4.99, -4.57, 15.09], [-4.99, -10.4, 15.29], [-6.99, -7.32, 16.51], [-6.99, -13.15, 16.7], [-6.99, -10.51, 17.08], [-6.99, -16.56, 17.42], [-4.99, -1.64, 17.58], [-4.99, -13.86, 18.55], [-6.99, -3.98, 18.56], [-4.99, -6.11, 19.18], [-4.99, -11.42, 19.45], [-6.99, -7.93, 19.93], [-4.99, -1.18, 20.21], [-6.99, -14.41, 20.7], [-6.99, -3.0, 20.97], [-4.99, -5.13, 21.59], [-6.99, -11.97, 21.6], [-6.99, -7.48, 22.57], [-4.99, -9.26, 22.73], [-4.99, -15.31, 23.07], [-4.99, -12.67, 23.44], [-4.99, -1.79, 23.64], [-6.99, -15.42, 24.86], [-6.99, -4.55, 25.05], [-6.99, -1.9, 25.43], [-6.99, -7.95, 25.77], [-4.99, -9.74, 25.93], [-4.99, -5.25, 26.9], [-7.03, -12.1, 26.83], [-5.01, -14.54, 27.59], [-4.93, -2.74, 27.79], [-7.03, -16.26, 28.35], [-5.0, -9.33, 28.59], [-7.02, -5.56, 29.22], [-6.94, -11.38, 29.28], [-5.02, -13.27, 29.91], [-6.89, -2.91, 29.62], [-7.22, -15.2, 31.2], [-5.07, -0.38, 31.45], [-5.3, -6.36, 31.3], [-4.96, -3.69, 31.81], [-7.04, -8.83, 31.6], [-1.0, -1.8, 7.1], [-2.99, -4.92, 8.36], [-2.99, -2.3, 8.76], [-3.0, -8.43, 8.8], [-8.99, -10.12, 9.26], [-8.98, -5.67, 10.19], [-10.98, -12.59, 10.23], [-8.99, -14.71, 10.84], [-1.0, -3.3, 11.2], [-10.98, -16.53, 11.56], [-8.99, -9.75, 11.86], [-2.99, -6.31, 12.37], [-3.0, -11.61, 12.6], [-8.98, -13.74, 13.24], [-2.99, -3.87, 13.25], [-10.98, -16.08, 14.22], [-1.0, -1.16, 14.38], [-8.98, -7.21, 14.72], [-8.98, -4.57, 15.09], [-8.98, -10.4, 15.29], [-2.99, -7.32, 16.51], [-10.98, -13.15, 16.7], [-2.99, -10.51, 17.08], [-10.98, -16.56, 17.42], [-1.0, -1.64, 17.58], [-8.98, -13.86, 18.55], [-2.99, -3.98, 18.56], [-8.98, -6.11, 19.18], [-8.98, -11.42, 19.45], [-2.99, -7.93, 19.93], [-1.0, -1.18, 20.21], [-10.98, -14.41, 20.7], [-2.99, -3.0, 20.97], [-8.98, -5.13, 21.59], [-2.99, -11.97, 21.6], [-2.99, -7.48, 22.57], [-8.98, -9.26, 22.73], [-8.98, -15.31, 23.07], [-8.98, -12.67, 23.44], [-1.0, -1.79, 23.64], [-10.98, -15.42, 24.86], [-2.99, -4.55, 25.05], [-2.99, -1.9, 25.43], [-2.99, -7.95, 25.77], [-8.98, -9.74, 25.93], [-8.98, -5.25, 26.9], [-2.99, -12.13, 26.83], [-9.05, -14.57, 27.64], [-0.94, -2.73, 27.74], [-11.05, -16.17, 28.46], [-9.0, -9.37, 28.58], [-2.99, -5.69, 28.96], [-3.11, -11.14, 29.19], [-8.94, -13.42, 30.04], [-2.72, -3.22, 30.27], [-11.33, -14.57, 32.58], [-1.09, -1.08, 31.42], [-9.23, -7.49, 30.61], [-1.26, -4.75, 32.02], [-3.19, -9.0, 31.7], [-6.72, -4.42, 46.71], [-4.66, -1.62, 46.72], [-7.67, -6.38, 45.94], [-3.7, -6.39, 46.03], [-4.77, -3.79, 45.76], [-8.66, -3.9, 45.7], [-5.62, -5.85, 45.04], [-2.77, -4.38, 45.07], [-7.88, -5.28, 44.0], [-5.79, -2.62, 44.02], [-3.78, -3.16, 43.28], [-4.86, -7.27, 43.28], [-5.91, -4.81, 42.93], [-4.87, -0.66, 42.95], [-6.81, -6.84, 42.14], [-3.91, -5.36, 42.16], [-4.18, -2.2, 41.23], [-7.09, -3.68, 41.22], [-5.08, -4.23, 40.45], [-1.16, -4.19, 40.45], [-7.22, -5.9, 40.09], [-6.15, -1.76, 40.09], [-3.13, -3.75, 39.3], [-5.21, -6.45, 39.31], [-5.48, -3.29, 38.36], [-8.4, -4.76, 38.35], [-6.4, -5.3, 37.53], [-2.48, -5.27, 37.55], [-3.52, -2.79, 37.26], [-7.45, -2.85, 37.24], [-4.43, -4.8, 36.41], [-6.55, -7.54, 36.58], [-6.75, -4.3, 35.4], [-4.63, -1.67, 35.42], [-2.6, -2.21, 34.77], [-3.74, -6.3, 34.75], [-4.78, -3.84, 34.32], [-8.69, -3.79, 34.41], [-5.77, -5.93, 33.76], [-2.74, -4.44, 33.8], [-3.73, -8.59, 46.71], [-1.66, -5.8, 46.72], [-4.67, -10.56, 45.94], [-8.69, -10.57, 46.03], [-9.76, -7.96, 45.76], [-5.67, -8.08, 45.7], [-2.63, -10.03, 45.04], [-7.76, -8.56, 45.07], [-4.89, -9.46, 44.0], [-2.8, -6.8, 44.02], [-8.77, -7.34, 43.28], [-9.85, -11.45, 43.28], [-2.92, -8.99, 42.93], [-1.88, -4.84, 42.95], [-3.82, -11.02, 42.14], [-8.9, -9.53, 42.16], [-9.17, -6.38, 41.23], [-4.09, -7.85, 41.22], [-2.09, -8.41, 40.45], [-6.15, -8.37, 40.45], [-4.22, -10.07, 40.09], [-3.15, -5.94, 40.09], [-8.12, -7.93, 39.3], [-10.2, -10.63, 39.31], [-2.52, -7.47, 38.37], [-5.39, -8.97, 38.37], [-3.39, -9.53, 37.59], [-7.44, -9.5, 37.59], [-8.55, -6.96, 37.27], [-4.47, -7.02, 37.23], [-9.4, -9.06, 36.52], [-3.52, -11.7, 36.47], [-3.69, -8.53, 35.49], [-1.65, -5.84, 35.47], [-7.62, -6.44, 34.86], [-8.71, -10.46, 34.73], [-9.67, -8.01, 34.57], [-5.65, -8.04, 34.64], [-2.66, -10.01, 33.7], [-7.68, -8.53, 33.77], [-8.72, -12.77, 46.71], [-6.65, -9.98, 46.72], [-9.66, -14.74, 45.94], [-5.7, -14.74, 46.03], [-6.76, -12.14, 45.76], [-10.66, -12.26, 45.7], [-7.62, -14.2, 45.04], [-4.77, -12.73, 45.07], [-9.88, -13.64, 44.0], [-7.78, -10.97, 44.02], [-5.77, -11.52, 43.28], [-6.86, -15.63, 43.28], [-7.91, -13.16, 42.93], [-6.87, -9.01, 42.95], [-8.81, -15.19, 42.14], [-5.91, -13.71, 42.16], [-6.17, -10.55, 41.23], [-9.08, -12.03, 41.22], [-7.08, -12.59, 40.45], [-3.16, -12.55, 40.45], [-9.21, -14.25, 40.09], [-8.14, -10.12, 40.09], [-5.12, -12.11, 39.3], [-7.21, -14.81, 39.31], [-7.48, -11.67, 38.37], [-10.38, -13.13, 38.36], [-8.38, -13.68, 37.57], [-4.45, -13.64, 37.61], [-5.52, -11.18, 37.24], [-9.44, -11.24, 37.24], [-6.4, -13.23, 36.45], [-8.53, -15.85, 36.47], [-8.72, -12.69, 35.43], [-6.63, -10.04, 35.46], [-4.61, -10.57, 34.74], [-5.7, -14.66, 34.72], [-6.72, -12.18, 34.49], [-10.68, -12.2, 34.45], [-7.68, -14.15, 33.65], [-4.77, -12.68, 33.66], [-1.73, -0.24, 46.71], [-3.66, -14.16, 46.72], [-2.68, -2.2, 45.94], [-6.7, -2.21, 46.03], [-11.75, -16.32, 45.76], [-7.66, -16.43, 45.7], [-0.63, -1.67, 45.04], [-5.77, -0.2, 45.07], [-2.89, -1.11, 44.0], [-4.79, -15.15, 44.02], [-10.76, -15.69, 43.28], [-7.86, -3.09, 43.28], [-0.92, -0.63, 42.93], [-3.87, -13.19, 42.95], [-1.82, -2.66, 42.14], [-6.91, -1.18, 42.16], [-11.16, -14.73, 41.23], [-6.09, -16.21, 41.22], [-0.09, -0.06, 40.45], [-4.16, -0.01, 40.45], [-2.23, -1.72, 40.09], [-5.15, -14.3, 40.09], [-10.11, -16.29, 39.3], [-8.21, -2.27, 39.31], [-4.49, -15.84, 38.37], [-3.41, -0.59, 38.35], [-1.41, -1.16, 37.54], [-5.45, -1.12, 37.54], [-10.52, -15.32, 37.24], [-6.46, -15.4, 37.23], [-7.41, -0.66, 36.48], [-1.52, -3.34, 36.46], [-1.72, -0.15, 35.43], [-3.65, -14.14, 35.51], [-9.64, -14.75, 34.67], [-6.73, -2.06, 34.7], [-11.68, -16.33, 34.48], [-7.67, -16.34, 34.5], [-0.71, -1.6, 33.6], [-5.69, -0.25, 33.67]], "largest_force_eV_per_A": 0.029}, "notes_on_the_results": {"warnings": ["The joined cell has rearranged, moving an atom of Se in Sb₂Se₃ by 2.7 Å, and another search could end elsewhere.", "The crystals have begun to react or mix, and the values include that. These atoms have lost at least half of their shortest bonds to their own crystal, and are bonded to the other: 1 Se of Sb₂Se₃ (from Sb to Si) and 1 Sb of Sb₂Se₃ (from Se to Si)."]}, "run_times": ["structure search with the learned potential PET-MAD and D3 (280 atoms): 861 s on 16 vCPUs (AMD EPYC).", "r²SCAN+rVV10 potentials and edges of a bulk crystal in our DFT code (20 atoms): 27 s on 16 vCPUs (AMD EPYC).", "HSE06 band edges of a bulk crystal in our DFT code (20 atoms): 43 s on 16 vCPUs (AMD EPYC).", "r²SCAN+rVV10 relaxation of a slab in our DFT code, 3 runs (120 to 280 atoms): 168 to 3,280 s each on 16 vCPUs (AMD EPYC, Intel Xeon).", "r²SCAN+rVV10 single point of a slab in our DFT code (280 atoms): 540 s on 60 vCPUs (Intel Xeon).", "r²SCAN+rVV10 single point of a slab in our DFT code, 2 runs (120 to 160 atoms): 240 to 445 s each on 16 vCPUs (Intel Xeon)."]}